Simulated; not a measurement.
{"series": "Adsorption of the dimethylaminosilanes on bare monoclinic ZrO₂(-111), beyond DFT", "what_changes": "the number of amino groups", "about": "These values are gathered from the members' own records, and the series may have further members that aren't given here. A pair of members is compared in the methods that have both. The methods disagree on it if two put it in opposite orders, each by more than any stated margin, and it's otherwise too close to tell if one is within that margin. Signs are counted likewise. A percentage is null where the mean size is within the margin. Agreement between methods doesn't show that they're right.", "quantities": [{"quantity": "adsorption energy, in eV", "methods_and_checks": ["Plane-wave PAW DFT, with one adsorbate in a periodic slab's cell. A learned potential proposed the poses, r²SCAN+rVV10 relaxed the best, and the other functionals took its lowest structure, which they relaxed again on metals and left as it was elsewhere, so another form may be lower in them. Each value is for the lowest structure found in which the adsorbate stays whole, counted from the clean slab and the free adsorbate, and is negative for binding. A member that reacted in every start, or in effect in its lowest structure, is missing. Reactions weren't searched for and no barrier was calculated, so a member with no remark on a lower product may be only metastable too. Members can also differ in their cell, as each one's coverage shows, and unlike surfaces in their slab's thickness and in how fully they're ended. The methods beyond DFT are single points on r²SCAN+rVV10's structures. The RPA takes the whole slab and PBEsol's orbitals, and rSE adds renormalised single excitations. A CCSD(T)-corrected value is RPA+rSE's on the slab, or failing that r²SCAN+rVV10's, plus CCSD(T)'s difference from it on a capped cluster."], "members": [{"member": "SiH4", "note": "0.8 per nm²; Si bonded to the surface's O at 1.73 Å; the search also met a lower product of a reaction, at -0.81 eV in r²SCAN+rVV10; in r²SCAN+rVV10 its class is unchecked against measurements; in RPA+rSE its class is unchecked against measurements", "RPA+rSE": -0.63, "RPA": -0.44, "r²SCAN+rVV10": -0.7, "rev-vdW-DF2": -0.44, "RPBE-D3": -0.3, "HSE06-D3": -0.88, "ωB97M-V": -0.71}, {"member": "SiH3(NMe2)", "note": "0.8 per nm²; Si bonded to the surface's O at 1.68 Å; in r²SCAN+rVV10 its class is unchecked against measurements; in RPA+rSE its class is unchecked against measurements", "RPA+rSE": -1.7, "RPA": -1.42, "r²SCAN+rVV10": -1.72, "rev-vdW-DF2": -1.36, "RPBE-D3": -1.24, "HSE06-D3": -1.89, "ωB97M-V": -1.81}], "agreement": {"margin": 0.05, "all methods": {"on_each_member's_sign": {"agree": 2, "disagree": 0}, "on_each_pair's_order": {"agree": 1, "disagree": 0}}, "RPA against RPA+rSE": {"on_each_member's_sign": {"agree": 2, "disagree": 0}, "on_each_pair's_order": {"agree": 1, "disagree": 0}, "mean_difference": 0.235, "mean_absolute_difference_as_percent_of_the_mean_size": 20.2, "mean_absolute_difference_in_changes_between_members_as_percent_of_their_mean_size": 8.4}, "r²SCAN+rVV10 against RPA+rSE": {"on_each_member's_sign": {"agree": 2, "disagree": 0}, "on_each_pair's_order": {"agree": 1, "disagree": 0}, "mean_difference": -0.045, "mean_absolute_difference_as_percent_of_the_mean_size": 3.9, "mean_absolute_difference_in_changes_between_members_as_percent_of_their_mean_size": 4.7}, "rev-vdW-DF2 against RPA+rSE": {"on_each_member's_sign": {"agree": 2, "disagree": 0}, "on_each_pair's_order": {"agree": 1, "disagree": 0}, "mean_difference": 0.265, "mean_absolute_difference_as_percent_of_the_mean_size": 22.7, "mean_absolute_difference_in_changes_between_members_as_percent_of_their_mean_size": 14.0}, "RPBE-D3 against RPA+rSE": {"on_each_member's_sign": {"agree": 2, "disagree": 0}, "on_each_pair's_order": {"agree": 1, "disagree": 0}, "mean_difference": 0.395, "mean_absolute_difference_as_percent_of_the_mean_size": 33.9, "mean_absolute_difference_in_changes_between_members_as_percent_of_their_mean_size": 12.1}, "HSE06-D3 against RPA+rSE": {"on_each_member's_sign": {"agree": 2, "disagree": 0}, "on_each_pair's_order": {"agree": 1, "disagree": 0}, "mean_difference": -0.22, "mean_absolute_difference_as_percent_of_the_mean_size": 18.9, "mean_absolute_difference_in_changes_between_members_as_percent_of_their_mean_size": 5.6}, "ωB97M-V against RPA+rSE": {"on_each_member's_sign": {"agree": 2, "disagree": 0}, "on_each_pair's_order": {"agree": 1, "disagree": 0}, "mean_difference": -0.095, "mean_absolute_difference_as_percent_of_the_mean_size": 8.2, "mean_absolute_difference_in_changes_between_members_as_percent_of_their_mean_size": 2.8}}}]}